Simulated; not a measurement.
{"series": "Pairs of Si on a site of Al with a defect on a site of Al in α-Al2O3, at the charge -1", "what_changes": "the partner", "about": "These values are gathered from the members' own records, and the series may have further members that aren't given here. A pair of members is compared in the methods that have both. The methods disagree on it if two put it in opposite orders, each by more than any stated margin, and it's otherwise too close to tell if one is within that margin. Signs are counted likewise. A percentage is null where the mean size is within the margin. Agreement between methods doesn't show that they're right.", "quantities": [{"quantity": "the relaxation volume with the Fermi level tied to the valence band's edge, in Å³", "methods_and_checks": ["Plane-wave PAW DFT, from supercells' stresses, with each method on its own lattice. Against measurements, and as a share of their mean size, HSE06 missed the volumes of 12 dopants in Si, Ge, GaAs and diamond by 20% on average, the pressure shifts of 16 levels in Si, Ge, GaAs and InP by 19%, and the traceless dipoles of 6 defects in Si and diamond by 26%, with every clear sign right. Most of those levels' shifts are largely the band's own. No other host was checked, and so no oxide or nitride."], "members": [{"member": "Ga on a site of Al", "HSE06": 11.4, "DD-r²SCAN": 11.1, "r²SCAN": 11.4}, {"member": "La on a site of Al", "HSE06": 28.3, "DD-r²SCAN": 27.9, "r²SCAN": 28.4}, {"member": "Y on a site of Al", "HSE06": 23.6, "DD-r²SCAN": 23.5, "r²SCAN": 23.8}, {"member": "a vacancy of Al", "HSE06": 0.0, "DD-r²SCAN": -0.2, "r²SCAN": -0.7}], "agreement": {"margin": 0.7, "all methods": {"on_each_member's_sign": {"agree": 3, "disagree": 0, "too_close_to_tell": 1}, "on_each_pair's_order": {"agree": 6, "disagree": 0}}, "DD-r²SCAN against HSE06": {"on_each_member's_sign": {"agree": 3, "disagree": 0, "too_close_to_tell": 1}, "on_each_pair's_order": {"agree": 6, "disagree": 0}, "mean_difference": -0.25, "mean_absolute_difference_as_percent_of_the_mean_size": 1.6, "mean_absolute_difference_in_changes_between_members_as_percent_of_their_mean_size": 1.0}, "r²SCAN against HSE06": {"on_each_member's_sign": {"agree": 3, "disagree": 0, "too_close_to_tell": 1}, "on_each_pair's_order": {"agree": 6, "disagree": 0}, "mean_difference": -0.1, "mean_absolute_difference_as_percent_of_the_mean_size": 1.6, "mean_absolute_difference_in_changes_between_members_as_percent_of_their_mean_size": 2.9}}}]}